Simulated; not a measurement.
{"title": "Ordered monolayers of R–Si(OH)₃ (R = 12,12,12-trifluorododecyl) on hydroxylated α-Al₂O₃(0001), with 15.3 bridging OH per nm²", "method": "Plane-wave PAW DFT in VASP 6.6.1, at 0 K with no vibrations. rev-vdW-DF2 relaxed the structures, and r²SCAN+rVV10, optB88-vdW and BEEF-vdW are single points on those. The three vdW-DFs use VASP's recommended PAW datasets at 500 eV, and r²SCAN+rVV10 harder ones at 600 eV. The single points have real-space projectors, a dipole correction and on a metal a finer mesh of k-points than the relaxations. Smearing is Gaussian, of 0.15 eV on a metal and otherwise 0.03, and energies are extrapolated to none. At each density, rigid molecules with extended chains were packed from random starts, the learned potential PET-MAD-S with D3 relaxed and varied the best of those, and DFT relaxed the lowest few. The free molecule is the lowest of up to four conformers, with its chain extended.", "known_errors": "This kind of calculation missed our marks against measured monolayers, each of which was compared at its measured density, or else at the one with the lowest energy per molecule. For 33 layers the change of work function was off by 0.5 to 0.6 eV (69 to 87%, by the functional), mostly too negative, which is about as poor as guessing one value. Only 8 of those were measured from a clean face, and there rev-vdW-DF2 was off by 0.4 eV (56%). The tilts of 22 were off by 23° (109%), mostly too large. The thicknesses of 13 were off by 18%, and the densities of 18 by 19%, both mostly too small. The energies are unchecked. A second, harder search of 55 random layers found a packing over 0.1 eV lower for 3 of them, by up to 0.3 eV (16%). It moved their changes of work function, which depend strongly on the packing, by about 0.14 eV (12%) on average, and by up to 1.6 eV. Finer k-points moved 16 layers' energies by at most 0.02 eV (0.3% on average). The layer is a perfect crystal with at most three molecules in its cell, on a flat face. So small a cell can space the heads unevenly, which overstates a layer's crowding. A real layer has disordered chains, domains and pinholes, and may rebuild the face, as thiolates do on Cu, Ag and Au by binding adatoms. The search started from the stated form of the head, with acidic protons free to move, so another form may be lower. No barrier to forming the layer, or to its falling apart, was calculated. The energies leave out the entropy that a gas loses on binding, and any solvent, so they don't by themselves say which density forms. Its silanols aren't condensed with each other, as a real silane layer's partly are.", "face": {"name": "hydroxylated α-Al₂O₃(0001), with 15.3 bridging OH per nm²", "made": "The slab was cut from the bulk crystal, with 4 Al–O₃–Al layers, of which the lowest is held. Each outer Al was replaced by three H. Its back is bare and relaxed. It keeps the lattice constants of r²SCAN+rVV10, and was relaxed again in each layer's own cell."}, "molecule": {"formula": "C₁₂H₂₅F₃O₃Si", "smiles": "O[Si](O)(O)CCCCCCCCCCCC(F)(F)F", "R": "12,12,12-trifluorododecyl"}, "equation": "O–H* + R–Si(OH)₃ → O–Si(OH)₂R* + H₂O", "notation": "* marks what is on the face, and a negative energy is downhill from the clean face and the gas. A tilt is from the face's normal, and the thickness runs from the clean face's highest atom to each molecule's highest, both other than H, and is averaged over the cell's molecules. The change of work function is that of the vacuum level over the face, against that under the slab. It leaves out band bending.", "layers": [{"molecules_per_nm²": 3.41, "area_per_molecule_Å²": 29.3, "molecules_in_the_cell": 2, "k_points": "2×4", "energy_of_the_equation_per_molecule_eV": {"rev-vdW-DF2": -1.4, "r²SCAN+rVV10": -1.45, "optB88-vdW": -1.91, "BEEF-vdW": -0.78}, "energy_per_area_in_rev-vdW-DF2_eV_per_nm²": -4.8, "change_of_work_function_eV": {"rev-vdW-DF2": 2.68, "r²SCAN+rVV10": 2.76, "optB88-vdW": 2.7, "BEEF-vdW": 2.71}, "tilt_of_each_tail_degrees": [51, 51], "thickness_Å": 12.7, "gauche_bonds_within_the_cell's_tails": 0, "each_molecule's_bonds_to_the_face_Å": ["Si–O 1.68", "Si–O 1.68"], "packings_relaxed_with_the_potential": 80, "DFT's_other_packings_above_it_eV_per_molecule": [0.04, 0.2]}], "structure_of_one_layer": {"molecules_per_nm²": 3.41, "cell_Å": [[1.797, 12.447, 0.0], [-4.491, 1.556, 0.0], [0.0, 0.0, 48.0]], "atoms_Å": ["Al -4.49 1.56 1.00 held", "O 1.12 8.37 1.14 held", "O -0.62 3.01 1.14 held", "O -3.19 2.62 1.14 held", "Al -3.59 4.15 2.00 held", "Al -1.80 2.08 2.30", "O -3.88 5.60 3.30", "O -0.21 1.62 3.30", "O -2.20 3.67 3.30", "Al -1.80 9.34 4.18", "Al -3.60 4.15 4.64", "O -0.65 3.22 5.51", "O -3.37 2.52 5.51", "O -2.29 5.14 5.52", "Al -1.80 2.07 6.46", "Al -0.90 4.66 6.76", "O -2.00 3.55 7.79", "O -0.32 8.94 7.88", "O -2.15 10.93 7.58", "H -1.44 11.62 7.57", "Al -0.90 4.67 1.00 held", "O -1.57 0.59 1.14 held", "O -1.52 7.68 1.14 held", "O 0.40 5.74 1.14 held", "Al 0.00 7.26 2.00 held", "Al -2.69 6.74 2.30", "O -0.28 8.71 3.30", "O -1.12 6.29 3.30", "O -3.09 8.34 3.30", "Al -4.49 1.56 4.17", "Al 0.00 7.26 4.64", "O -1.51 7.90 5.53", "O 0.21 5.63 5.48", "O -3.19 9.81 5.53", "Al -2.70 6.74 6.44", "Al -1.77 9.32 6.79", "O -3.00 8.25 7.63", "H -2.82 8.00 8.55", "O -2.96 1.06 7.61", "H -2.89 1.25 8.56", "O -0.36 1.56 7.61", "H -4.89 3.33 8.57", "Al -1.80 9.34 1.00 held", "O -2.47 5.26 1.14 held", "O -2.42 12.34 1.14 held", "O -0.50 10.40 1.14 held", "Al -0.90 11.93 2.00 held", "Al 0.90 9.85 2.30", "O -1.18 13.38 3.29", "O -2.01 10.96 3.31", "O 0.50 11.44 3.30", "Al -0.90 4.67 4.18", "Al -0.89 11.93 4.64", "O -2.42 12.57 5.49", "O -0.67 10.27 5.51", "O 0.42 12.95 5.49", "Al 0.90 9.87 6.44", "Al -0.01 0.01 6.76", "O 0.65 11.34 7.58", "H 0.40 11.29 8.53", "O -3.84 5.81 7.61", "H -3.69 4.84 7.61", "O -1.28 6.22 7.67", "H -0.48 6.80 7.70", "Si -1.96 3.57 9.47", "O -0.48 3.08 10.00", "O -2.33 5.13 9.87", "C -3.10 2.44 10.46", "C -2.45 1.31 11.28", "C -3.52 0.59 12.11", "C -2.98 -0.52 13.02", "C -4.10 -1.25 13.77", "C -3.62 -2.44 14.59", "C -4.75 -3.13 15.36", "C -4.27 -4.35 16.16", "C -5.39 -5.03 16.96", "C -4.89 -6.21 17.78", "C -6.02 -6.87 18.58", "C -5.56 -8.03 19.41", "F -4.65 -7.68 20.37", "F -6.60 -8.65 20.05", "F -4.95 -9.01 18.65", "H 0.37 3.57 9.85", "H -1.98 5.74 9.15", "H -3.57 3.15 11.16", "H -3.96 2.05 9.90", "H -1.67 1.74 11.94", "H -1.93 0.58 10.63", "H -4.29 0.17 11.44", "H -4.05 1.34 12.73", "H -2.40 -1.25 12.42", "H -2.27 -0.09 13.75", "H -4.86 -1.59 13.03", "H -4.63 -0.53 14.42", "H -2.84 -2.10 15.31", "H -3.12 -3.17 13.93", "H -5.23 -2.41 16.05", "H -5.54 -3.44 14.65", "H -3.82 -5.09 15.46", "H -3.46 -4.05 16.84", "H -5.86 -4.29 17.63", "H -6.18 -5.37 16.26", "H -4.10 -5.87 18.48", "H -4.42 -6.96 17.12", "H -6.48 -6.15 19.27", "H -6.81 -7.24 17.91", "Si -0.10 9.06 9.54", "O 1.49 8.77 9.84", "O -0.30 10.67 9.98", "C -1.10 7.99 10.72", "C -0.29 6.88 11.42", "C -1.11 6.21 12.53", "C -0.46 4.96 13.13", "C -1.42 4.20 14.03", "C -0.83 2.95 14.68", "C -1.85 2.22 15.55", "C -1.29 0.99 16.27", "C -2.33 0.30 17.16", "C -1.77 -0.90 17.92", "C -2.84 -1.58 18.77", "C -2.33 -2.75 19.56", "F -1.37 -2.40 20.47", "F -3.32 -3.39 20.25", "F -1.75 -3.71 18.75", "H 1.95 9.04 8.96", "H -1.23 10.87 10.27", "H -1.48 8.70 11.48", "H -2.01 7.56 10.28", "H 0.64 7.30 11.84", "H 0.02 6.12 10.69", "H -2.09 5.94 12.12", "H -1.30 6.95 13.33", "H -0.13 4.30 12.31", "H 0.46 5.23 13.69", "H -2.32 3.91 13.44", "H -1.80 4.88 14.82", "H 0.05 3.23 15.29", "H -0.45 2.27 13.90", "H -2.26 2.92 16.31", "H -2.72 1.92 14.93", "H -0.89 0.27 15.53", "H -0.43 1.29 16.89", "H -2.74 1.03 17.87", "H -3.18 -0.03 16.53", "H -0.94 -0.56 18.57", "H -1.34 -1.63 17.21", "H -3.28 -0.87 19.50", "H -3.67 -1.95 18.14"]}, "run_times": ["rev-vdW-DF2 relaxation of a molecule in VASP, with the learned potential PET-MAD-S choosing the steps, 2 runs (44 atoms): 389 to 643 s each on 32 vCPUs (AMD EPYC, Intel Xeon).", "single points of a molecule in VASP, in rev-vdW-DF2, optB88-vdW, BEEF-vdW (44 atoms): 743 s on 32 vCPUs (Intel Xeon).", "single points of a molecule in VASP, in r²SCAN+rVV10 (44 atoms): 457 s on 32 vCPUs (AMD EPYC).", "rev-vdW-DF2 relaxation of a molecule in VASP, with the learned potential PET-MAD-S choosing the steps (3 atoms): 206 s on 8 vCPUs (AMD EPYC).", "single points of a molecule in VASP, in rev-vdW-DF2, optB88-vdW, BEEF-vdW (3 atoms): 410 s on 8 vCPUs (AMD EPYC).", "single points of a molecule in VASP, in r²SCAN+rVV10 (3 atoms): 295 s on 8 vCPUs (AMD EPYC).", "search over packings with the learned potential PET-MAD-S and D3 (148 atoms): 1,178 s on 32 vCPUs (Intel Xeon).", "rev-vdW-DF2 relaxation in VASP, with the learned potential PET-MAD-S choosing the steps, 6 runs (66 to 148 atoms): 1,311 to 1,915 s each on 32 vCPUs (AMD EPYC, Intel Xeon).", "single points in VASP, in rev-vdW-DF2, optB88-vdW, BEEF-vdW, 2 runs (66 to 148 atoms): 1,263 to 2,159 s each on 32 vCPUs (AMD EPYC).", "single points in VASP, in r²SCAN+rVV10, 2 runs (66 to 148 atoms): 1,033 to 2,318 s each on 32 vCPUs (AMD EPYC, Intel Xeon).", "single points in VASP, in rev-vdW-DF2, with spin (148 atoms): 601 s on 32 vCPUs (AMD EPYC)."]}